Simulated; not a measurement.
{"series": "Selective deposition: each precursor on a layer of hexyne [3-hexyne] on amorphous HfO₂ with 6.7 OH per nm²", "what_changes": "the precursor", "about": "These values are gathered from the members' own records, and the series may have further members that aren't given here. A pair of members is compared in the methods that have both. The methods disagree on it if two put it in opposite orders, each by more than any stated margin, and it's otherwise too close to tell if one is within that margin. Signs are counted likewise. A percentage is null where the mean size is within the margin. Agreement between methods doesn't show that they're right.", "quantities": [{"quantity": "the whole precursor's adsorption energy on the full layer, in eV", "methods_and_checks": ["Plane-wave PAW DFT on slabs in the DFT code. Learned potentials proposed the structures, r²SCAN+rVV10 converged them, and any other method is a single point on those. Energies have no zero-point terms. Each member has the fastest of its searched reactions, by transition-state theory at 250 °C and 10 Pa, so the sort can change along the series. A product can fall back until its by-product leaves, or until a further step uses it up, which is assumed to take a second. An H atom that splits off an arriving molecule on a metal is assumed not to return. The layer is one packing in a small periodic cell, on an ideal slab, and a missing molecule repeats in every cell. A real layer has a range of gaps, and boundaries and dirt, and can spread aside to make room. A co-reactant can also change it, as by hydrolysing a silane's remaining ligands. So these numbers don't say whether a real film grows. No barrier in a layer has been checked against a measurement. Forty cases on layers were searched again, from another seed and with twice the effort. In r²SCAN+rVV10, 76 bound states moved by 0.06 eV on average (5% of the binding), and three were lower by 0.2 to 0.9 eV. 126 reactions' tops moved by 0.15 eV (13% of their mean distance from the gas's level): 12 were lower by 0.2 to 1.3 eV, and 14 higher by 0.2 to 1.0. So the fastest rate at 250 °C moved over a hundredfold on 17 of 75 faces. Both searches share their potentials and their rules for sites, and can miss the same path. These are calculated steps on ideal slabs, and no forecast of whether or where a film grows, even where the methods agree. A rule that we built on such steps called 22 of 50 published cases of selective deposition rightly (44%), where always saying “no selectivity” gets 25."], "members": [{"member": "HfCl₄ [hafnium tetrachloride]", "r²SCAN+rVV10": -1.57, "rev-vdW-DF2": -1.07, "optB88-vdW": -1.4, "HSE06-D3(BJ)": -1.6, "ωB97M-V": -1.99}, {"member": "HfCp(NMe₂)₃ [(cyclopentadienyl)tris(dimethylamido)hafnium]", "r²SCAN+rVV10": -0.77, "rev-vdW-DF2": -0.69, "optB88-vdW": -1.02, "HSE06-D3(BJ)": -0.8, "ωB97M-V": -0.88}, {"member": "MoCl₅ [molybdenum pentachloride]", "note": "It's held by a transfer of charge, with no bond, and so this depends on its coverage.", "r²SCAN+rVV10": -1.17, "rev-vdW-DF2": -0.69, "optB88-vdW": -1.01, "HSE06-D3(BJ)": -1.41}, {"member": "MoO₂Cl₂ [dichlorodioxomolybdenum]", "r²SCAN+rVV10": -0.44, "rev-vdW-DF2": -0.32, "optB88-vdW": -0.51, "HSE06-D3(BJ)": -0.5}, {"member": "Ru(EtCp)₂ [bis(ethylcyclopentadienyl)ruthenium]", "r²SCAN+rVV10": -0.78, "rev-vdW-DF2": -0.66, "optB88-vdW": -0.98, "HSE06-D3(BJ)": -0.75, "ωB97M-V": -0.89}]}, {"quantity": "the energy of the fastest reaction's top on the full layer, from the reactants, in eV", "methods_and_checks": ["Plane-wave PAW DFT on slabs in the DFT code. Learned potentials proposed the structures, r²SCAN+rVV10 converged them, and any other method is a single point on those. Energies have no zero-point terms. Each member has the fastest of its searched reactions, by transition-state theory at 250 °C and 10 Pa, so the sort can change along the series. A product can fall back until its by-product leaves, or until a further step uses it up, which is assumed to take a second. An H atom that splits off an arriving molecule on a metal is assumed not to return. The layer is one packing in a small periodic cell, on an ideal slab, and a missing molecule repeats in every cell. A real layer has a range of gaps, and boundaries and dirt, and can spread aside to make room. A co-reactant can also change it, as by hydrolysing a silane's remaining ligands. So these numbers don't say whether a real film grows. No barrier in a layer has been checked against a measurement. Forty cases on layers were searched again, from another seed and with twice the effort. In r²SCAN+rVV10, 76 bound states moved by 0.06 eV on average (5% of the binding), and three were lower by 0.2 to 0.9 eV. 126 reactions' tops moved by 0.15 eV (13% of their mean distance from the gas's level): 12 were lower by 0.2 to 1.3 eV, and 14 higher by 0.2 to 1.0. So the fastest rate at 250 °C moved over a hundredfold on 17 of 75 faces. Both searches share their potentials and their rules for sites, and can miss the same path. These are calculated steps on ideal slabs, and no forecast of whether or where a film grows, even where the methods agree. A rule that we built on such steps called 22 of 50 published cases of selective deposition rightly (44%), where always saying “no selectivity” gets 25."], "members": [{"member": "HfCl₄ [hafnium tetrachloride]", "note": "O–H* + HfCl₄ → O–HfCl₃* + HCl. Somewhere on its path other bonds changed too, or an inhibitor was pushed up.", "r²SCAN+rVV10": -0.38, "rev-vdW-DF2": -0.07, "optB88-vdW": -0.31, "HSE06-D3(BJ)": -0.42, "ωB97M-V": -0.62}, {"member": "HfCp(NMe₂)₃ [(cyclopentadienyl)tris(dimethylamido)hafnium]", "note": "O–H* + HfCp(NMe₂)₃ → O–Hf(C₅H₅)(NMe₂)₂* + HNMe₂. Somewhere on its path other bonds changed too, or an inhibitor was pushed up.", "r²SCAN+rVV10": 1.37, "rev-vdW-DF2": 1.54, "optB88-vdW": 1.08, "HSE06-D3(BJ)": 1.55, "ωB97M-V": 1.3}, {"member": "MoCl₅ [molybdenum pentachloride]", "note": "O–H* + MoCl₅ → O–MoCl₄* + HCl. Somewhere on its path other bonds changed too, or an inhibitor was pushed up.", "r²SCAN+rVV10": -0.25, "rev-vdW-DF2": 0.32, "optB88-vdW": -0.05, "HSE06-D3(BJ)": -0.39}, {"member": "MoO₂Cl₂ [dichlorodioxomolybdenum]", "note": "O–H* + MoO₂Cl₂ → O–MoO₂Cl* + HCl. Somewhere on its path other bonds changed too, or an inhibitor was pushed up.", "r²SCAN+rVV10": 0.26, "rev-vdW-DF2": 0.44, "optB88-vdW": 0.18, "HSE06-D3(BJ)": 0.25}, {"member": "Ru(EtCp)₂ [bis(ethylcyclopentadienyl)ruthenium]", "note": "O–H* + Ru(EtCp)₂ → O–Ru(EtCp)* + EtCpH. Its top is a constrained structure, and no saddle.", "rev-vdW-DF2": 2.08, "optB88-vdW": 1.6, "HSE06-D3(BJ)": 2.2, "ωB97M-V": 1.96}]}, {"quantity": "the whole precursor's adsorption energy on the layer with one molecule missing, in eV", "methods_and_checks": ["Plane-wave PAW DFT on slabs in the DFT code. Learned potentials proposed the structures, r²SCAN+rVV10 converged them, and any other method is a single point on those. Energies have no zero-point terms. Each member has the fastest of its searched reactions, by transition-state theory at 250 °C and 10 Pa, so the sort can change along the series. A product can fall back until its by-product leaves, or until a further step uses it up, which is assumed to take a second. An H atom that splits off an arriving molecule on a metal is assumed not to return. The layer is one packing in a small periodic cell, on an ideal slab, and a missing molecule repeats in every cell. A real layer has a range of gaps, and boundaries and dirt, and can spread aside to make room. A co-reactant can also change it, as by hydrolysing a silane's remaining ligands. So these numbers don't say whether a real film grows. No barrier in a layer has been checked against a measurement. Forty cases on layers were searched again, from another seed and with twice the effort. In r²SCAN+rVV10, 76 bound states moved by 0.06 eV on average (5% of the binding), and three were lower by 0.2 to 0.9 eV. 126 reactions' tops moved by 0.15 eV (13% of their mean distance from the gas's level): 12 were lower by 0.2 to 1.3 eV, and 14 higher by 0.2 to 1.0. So the fastest rate at 250 °C moved over a hundredfold on 17 of 75 faces. Both searches share their potentials and their rules for sites, and can miss the same path. These are calculated steps on ideal slabs, and no forecast of whether or where a film grows, even where the methods agree. A rule that we built on such steps called 22 of 50 published cases of selective deposition rightly (44%), where always saying “no selectivity” gets 25."], "members": [{"member": "HfCl₄ [hafnium tetrachloride]", "r²SCAN+rVV10": -1.82, "rev-vdW-DF2": -1.43, "optB88-vdW": -1.72, "HSE06-D3(BJ)": -2.0, "ωB97M-V": -2.07}, {"member": "HfCp(NMe₂)₃ [(cyclopentadienyl)tris(dimethylamido)hafnium]", "r²SCAN+rVV10": -1.08, "rev-vdW-DF2": -0.98, "optB88-vdW": -1.4, "HSE06-D3(BJ)": -1.23, "ωB97M-V": -1.23}, {"member": "MoCl₅ [molybdenum pentachloride]", "r²SCAN+rVV10": -1.77, "rev-vdW-DF2": -1.12, "optB88-vdW": -1.49, "HSE06-D3(BJ)": -2.17}, {"member": "MoO₂Cl₂ [dichlorodioxomolybdenum]", "r²SCAN+rVV10": -0.96, "rev-vdW-DF2": -0.76, "optB88-vdW": -1.05, "HSE06-D3(BJ)": -1.03}, {"member": "Ru(EtCp)₂ [bis(ethylcyclopentadienyl)ruthenium]", "r²SCAN+rVV10": -0.99, "rev-vdW-DF2": -0.86, "optB88-vdW": -1.29, "HSE06-D3(BJ)": -1.13, "ωB97M-V": -1.16}]}, {"quantity": "the energy of the fastest reaction's top on the layer with one molecule missing, from the reactants, in eV", "methods_and_checks": ["Plane-wave PAW DFT on slabs in the DFT code. Learned potentials proposed the structures, r²SCAN+rVV10 converged them, and any other method is a single point on those. Energies have no zero-point terms. Each member has the fastest of its searched reactions, by transition-state theory at 250 °C and 10 Pa, so the sort can change along the series. A product can fall back until its by-product leaves, or until a further step uses it up, which is assumed to take a second. An H atom that splits off an arriving molecule on a metal is assumed not to return. The layer is one packing in a small periodic cell, on an ideal slab, and a missing molecule repeats in every cell. A real layer has a range of gaps, and boundaries and dirt, and can spread aside to make room. A co-reactant can also change it, as by hydrolysing a silane's remaining ligands. So these numbers don't say whether a real film grows. No barrier in a layer has been checked against a measurement. Forty cases on layers were searched again, from another seed and with twice the effort. In r²SCAN+rVV10, 76 bound states moved by 0.06 eV on average (5% of the binding), and three were lower by 0.2 to 0.9 eV. 126 reactions' tops moved by 0.15 eV (13% of their mean distance from the gas's level): 12 were lower by 0.2 to 1.3 eV, and 14 higher by 0.2 to 1.0. So the fastest rate at 250 °C moved over a hundredfold on 17 of 75 faces. Both searches share their potentials and their rules for sites, and can miss the same path. These are calculated steps on ideal slabs, and no forecast of whether or where a film grows, even where the methods agree. A rule that we built on such steps called 22 of 50 published cases of selective deposition rightly (44%), where always saying “no selectivity” gets 25."], "members": [{"member": "HfCl₄ [hafnium tetrachloride]", "note": "O–H* + HfCl₄ → O–HfCl₃* + HCl.", "r²SCAN+rVV10": -1.3, "rev-vdW-DF2": -1.07, "optB88-vdW": -1.36, "HSE06-D3(BJ)": -1.51, "ωB97M-V": -1.37}, {"member": "HfCp(NMe₂)₃ [(cyclopentadienyl)tris(dimethylamido)hafnium]", "note": "O–H* + HfCp(NMe₂)₃ → O–Hf(C₅H₅)(NMe₂)₂* + HNMe₂. Somewhere on its path other bonds changed too, or an inhibitor was pushed up.", "r²SCAN+rVV10": -0.35, "rev-vdW-DF2": -0.16, "optB88-vdW": -0.62, "HSE06-D3(BJ)": -0.45, "ωB97M-V": -0.46}, {"member": "MoCl₅ [molybdenum pentachloride]", "note": "O–H* + MoCl₅ → O–MoCl₄* + HCl. Its top is a constrained structure, and no saddle. The path was still rising at its top, so the true one may be higher, unless that rise was only the springs' strain. Somewhere on its path other bonds changed too, or an inhibitor was pushed up.", "r²SCAN+rVV10": -1.41, "rev-vdW-DF2": -1.2, "optB88-vdW": -1.5, "HSE06-D3(BJ)": -1.66}, {"member": "MoO₂Cl₂ [dichlorodioxomolybdenum]", "note": "O–H* + MoO₂Cl₂ → O–MoO₂Cl* + HCl. Its top is a constrained structure, and no saddle.", "r²SCAN+rVV10": -0.99, "optB88-vdW": -1.02, "HSE06-D3(BJ)": -1.21}, {"member": "Ru(EtCp)₂ [bis(ethylcyclopentadienyl)ruthenium]", "note": "O–H* + Ru(EtCp)₂ → O–Ru(EtCp)* + EtCpH. Its top is a constrained structure, and no saddle. Somewhere on its path other bonds changed too, or an inhibitor was pushed up.", "r²SCAN+rVV10": 1.37, "rev-vdW-DF2": 1.51, "optB88-vdW": 0.94, "HSE06-D3(BJ)": 1.56, "ωB97M-V": 1.43}]}]}